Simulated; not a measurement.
{"title": "Ordered monolayers of R–SH (R = butyl) on bare tetragonal SrTiO₃(001), TiO₂-ended", "method": "Plane-wave PAW DFT in VASP 6.6.1, at 0 K with no vibrations. rev-vdW-DF2 relaxed the structures, and r²SCAN+rVV10, optB88-vdW and BEEF-vdW are single points on those. The three vdW-DFs use VASP's recommended PAW datasets at 500 eV, and r²SCAN+rVV10 harder ones at 600 eV. The single points have real-space projectors, a dipole correction and on a metal a finer mesh of k-points than the relaxations. Smearing is Gaussian, of 0.15 eV on a metal and otherwise 0.03, and energies are extrapolated to none. At each density, rigid molecules with extended chains were packed from random starts, the learned potential PET-MAD-S with D3 relaxed and varied the best of those, and DFT relaxed the lowest few. The free molecule is the lowest of up to four conformers, with its chain extended. A second search on the potential began from the lowest arrangements of the heads and their protons that it had found with ethyl tails.", "known_errors": "This kind of calculation missed our marks against measured monolayers, each of which was compared at its measured density, or else at the one with the lowest energy per molecule. For 33 layers the change of work function was off by 0.5 to 0.6 eV (69 to 87%, by the functional), mostly too negative, which is about as poor as guessing one value. Only 8 of those were measured from a clean face, and there rev-vdW-DF2 was off by 0.4 eV (56%). The tilts of 22 were off by 23° (109%), mostly too large. The thicknesses of 13 were off by 18%, and the densities of 18 by 19%, both mostly too small. The energies are unchecked. A second, harder search of 55 random layers found a packing over 0.1 eV lower for 3 of them, by up to 0.3 eV (16%). It moved their changes of work function, which depend strongly on the packing, by about 0.14 eV (12%) on average, and by up to 1.6 eV. Finer k-points moved 16 layers' energies by at most 0.02 eV (0.3% on average). The layer is a perfect crystal with at most three molecules in its cell, on a flat face. So small a cell can space the heads unevenly, which overstates a layer's crowding. A real layer has disordered chains, domains and pinholes, and may rebuild the face, as thiolates do on Cu, Ag and Au by binding adatoms. The search started from the stated form of the head, with acidic protons free to move, so another form may be lower. No barrier to forming the layer, or to its falling apart, was calculated. The energies leave out the entropy that a gas loses on binding, and any solvent, so they don't by themselves say which density forms. ", "face": {"name": "bare tetragonal SrTiO₃(001), TiO₂-ended", "made": "The slab was cut from the bulk crystal, with 5 planes, of which the lowest 2 are held. Its back is bare and relaxed. It keeps the lattice constants of r²SCAN+rVV10, and was relaxed again in each layer's own cell.", "caveat": "This slab is the plain cut of the crystal's low-temperature form, and leaves out any reconstruction of the real face."}, "molecule": {"formula": "C₄H₁₀S", "smiles": "SCCCC", "R": "butyl"}, "equation": "R–SH → RS* + H*", "notation": "* marks what is on the face, and a negative energy is downhill from the clean face and the gas. The H* is on one of the face's anions. A tilt is from the face's normal, and the thickness runs from the clean face's highest atom to each molecule's highest, both other than H, and is averaged over the cell's molecules. The change of work function is that of the vacuum level over the face, against that under the slab. It leaves out band bending.", "layers": [{"molecules_per_nm²": 4.95, "area_per_molecule_Å²": 20.2, "molecules_in_the_cell": 3, "k_points": "3×2", "energy_of_the_equation_per_molecule_eV": {"rev-vdW-DF2": -1.32, "r²SCAN+rVV10": -1.45, "optB88-vdW": -1.52, "BEEF-vdW": -0.98}, "energy_per_area_in_rev-vdW-DF2_eV_per_nm²": -6.6, "change_of_work_function_eV": {"rev-vdW-DF2": -0.27, "r²SCAN+rVV10": -0.14, "optB88-vdW": -0.27, "BEEF-vdW": -0.21}, "tilt_of_each_tail_degrees": [32, 20, 30], "thickness_Å": 6.8, "gauche_bonds_within_the_cell's_tails": 0, "each_molecule's_bonds_to_the_face_Å": ["S–Ti 2.42", "S–Ti 2.60", "S–Ti 2.37"], "packings_relaxed_with_the_potential": 455, "DFT's_other_packings_above_it_eV_per_molecule": [0.12, 0.16], "notes_on_the_results": {"doubts": ["Protons moved as it relaxed. In each cell the molecules have given 2 to the face, where by the equation they give 3. The values are of the relaxed structure."]}}, {"molecules_per_nm²": 3.3, "area_per_molecule_Å²": 30.3, "molecules_in_the_cell": 1, "k_points": "3×3", "energy_of_the_equation_per_molecule_eV": {"rev-vdW-DF2": -1.29, "r²SCAN+rVV10": -1.47, "optB88-vdW": -1.48, "BEEF-vdW": -1.03}, "energy_per_area_in_rev-vdW-DF2_eV_per_nm²": -4.3, "change_of_work_function_eV": {"rev-vdW-DF2": 0.27, "r²SCAN+rVV10": 0.42, "optB88-vdW": 0.27, "BEEF-vdW": 0.34}, "tilt_of_each_tail_degrees": [42], "thickness_Å": 5.5, "gauche_bonds_within_the_cell's_tails": 0, "each_molecule's_bonds_to_the_face_Å": ["S–Ti 2.34"], "packings_relaxed_with_the_potential": 166, "DFT's_other_packings_above_it_eV_per_molecule": [0.05, 0.09]}], "between_the_densities": {"molecules_per_nm²_with_the_lowest_energy_per_molecule": {"rev-vdW-DF2": 4.95, "r²SCAN+rVV10": 3.3, "optB88-vdW": 4.95, "BEEF-vdW": 3.3}, "one_density_is_within_0.05_eV_of_the_lowest_in_every_method": true, "energy_of_each_added_molecule_eV": {"from 3.30 to 4.95 per nm²": {"rev-vdW-DF2": -1.4, "r²SCAN+rVV10": -1.4, "optB88-vdW": -1.6, "BEEF-vdW": -0.9}}, "note": "An added molecule's energy is a small difference between two layers, which magnifies their errors several times."}, "structure_of_one_layer": {"molecules_per_nm²": 4.95, "cell_Å": [[5.502, 0.0, 0.0], [0.0, 11.005, 0.0], [0.0, 0.0, 36.0]], "atoms_Å": ["Ti 2.75 2.67 1.09 held", "Ti 5.50 10.92 1.09 held", "O 1.37 1.44 1.02 held", "O 4.13 4.18 1.00 held", "O 4.11 1.43 1.01 held", "O 1.38 4.19 1.01 held", "Sr 5.50 2.71 2.84 held", "Sr 2.74 10.96 2.84 held", "O 2.76 2.79 2.94 held", "O 5.49 0.02 2.94 held", "Ti 5.48 10.96 4.97", "Ti 2.73 2.73 4.86", "O 3.99 4.25 4.95", "O 1.49 1.28 4.91", "O 1.26 4.01 4.86", "O 4.22 1.52 4.93", "Sr 2.73 10.97 6.85", "Sr 5.51 2.73 6.77", "O 0.01 0.05 6.90", "O 2.65 2.80 6.91", "Ti 2.92 2.74 8.72", "Ti 5.40 10.87 8.97", "O 1.10 1.79 8.96", "O 4.35 3.94 8.76", "O 3.91 1.24 8.81", "O 1.72 4.39 9.26", "Ti 2.75 8.17 1.09 held", "Ti 5.50 5.42 1.09 held", "O 1.37 6.94 1.02 held", "O 4.13 9.68 1.00 held", "O 4.11 6.93 1.01 held", "O 1.38 9.69 1.01 held", "Sr 5.50 8.21 2.84 held", "Sr 2.74 5.46 2.84 held", "O 2.76 8.29 2.94 held", "O 5.49 5.52 2.94 held", "Ti 5.48 5.47 4.99", "Ti 2.74 8.22 4.93", "O 4.00 9.77 4.92", "O 1.51 6.77 4.91", "O 1.25 9.52 4.93", "O 4.25 7.01 4.94", "Sr 2.71 5.53 6.89", "Sr 5.44 8.25 6.92", "O 0.09 5.42 6.88", "O 2.79 8.30 6.87", "Ti 2.59 8.27 8.82", "Ti 5.35 5.61 9.00", "O 1.26 7.00 8.74", "O 4.22 9.53 8.93", "O 4.01 6.78 8.74", "O 1.48 9.77 8.73", "S 5.75 11.01 11.36", "C 7.27 11.94 11.79", "C 7.49 11.91 13.30", "C 8.65 12.80 13.74", "C 8.85 12.78 15.25", "H 7.14 12.99 11.46", "H 8.12 11.52 11.23", "H 6.56 12.23 13.81", "H 7.67 10.87 13.63", "H 9.58 12.48 13.22", "H 8.46 13.84 13.40", "H 7.94 13.11 15.78", "H 9.68 13.44 15.57", "H 9.09 11.76 15.61", "S 2.27 7.94 11.38", "C 3.63 8.72 12.31", "C 3.60 8.37 13.79", "C 4.77 9.03 14.54", "C 4.72 8.76 16.04", "H 3.58 9.80 12.15", "H 4.55 8.35 11.84", "H 2.64 8.69 14.24", "H 3.66 7.27 13.91", "H 5.72 8.65 14.12", "H 4.76 10.11 14.34", "H 3.80 9.18 16.49", "H 5.58 9.22 16.56", "H 4.73 7.68 16.26", "S -0.57 5.66 11.33", "C 0.23 4.22 12.13", "C 0.27 4.36 13.65", "C 1.22 5.46 14.12", "C 1.37 5.49 15.64", "H 1.25 4.12 11.73", "H -0.34 3.32 11.83", "H -0.75 4.55 14.03", "H 0.59 3.39 14.07", "H 2.21 5.31 13.65", "H 0.86 6.43 13.75", "H 0.39 5.60 16.14", "H 2.01 6.32 15.97", "H 1.82 4.55 16.02", "H 0.51 2.36 9.50", "H 2.30 5.02 9.75", "H 1.36 -2.01 11.45"]}, "run_times": ["rev-vdW-DF2 relaxation of a molecule in VASP, with the learned potential PET-MAD-S choosing the steps, 2 runs (15 atoms): 190 to 277 s each on 32 vCPUs (AMD EPYC).", "single points of a molecule in VASP, in rev-vdW-DF2, optB88-vdW, BEEF-vdW (15 atoms): 207 s on 32 vCPUs (Intel Xeon).", "single points of a molecule in VASP, in r²SCAN+rVV10 (15 atoms): 176 s on 32 vCPUs (Intel Xeon).", "search over packings with the learned potential PET-MAD-S and D3, 6 runs (79 to 97 atoms): 596 to 962 s each on 32 vCPUs (AMD EPYC, Intel Xeon).", "rev-vdW-DF2 relaxation in VASP, with the learned potential PET-MAD-S choosing the steps, 5 runs (52 to 97 atoms): 430 to 1,032 s each on 32 vCPUs (AMD EPYC, Intel Xeon).", "single points in VASP, in rev-vdW-DF2, optB88-vdW, BEEF-vdW, 2 runs (52 to 97 atoms): 681 to 2,656 s each on 32 vCPUs (AMD EPYC).", "single points in VASP, in r²SCAN+rVV10, 4 runs (26 to 97 atoms): 485 to 1,154 s each on 32 vCPUs (AMD EPYC, Intel Xeon).", "single points in VASP, in rev-vdW-DF2, with spin (97 atoms): 547 s on 32 vCPUs (AMD EPYC).", "search over packings with the learned potential PET-MAD-S and D3, 6 runs (35 to 41 atoms): 119 to 204 s each on 16 vCPUs (AMD EPYC, Intel Xeon).", "rev-vdW-DF2 relaxation in VASP, with the learned potential PET-MAD-S choosing the steps, 5 runs (26 to 41 atoms): 251 to 702 s each on 16 vCPUs (AMD EPYC, Intel Xeon).", "single points in VASP, in rev-vdW-DF2, optB88-vdW, BEEF-vdW, 2 runs (26 to 41 atoms): 414 to 479 s each on 16 vCPUs (AMD EPYC).", "single points in VASP, in rev-vdW-DF2, with spin (41 atoms): 320 s on 16 vCPUs (AMD EPYC)."]}